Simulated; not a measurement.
{"series": "the Ga 2p line of Ga that is bonded to two As, one H and one O at an interface, from that of the GaAs there, by the stack", "what_changes": "the stack, and the atom's own place and strain", "about": "These values are gathered from the members' own records, and the series may have further members that aren't given here. A pair of members is compared in the methods that have both. The methods disagree on it if two put it in opposite orders, each by more than any stated margin, and it's otherwise too close to tell if one is within that margin. Signs are counted likewise. A percentage is null where the mean size is within the margin. Agreement between methods doesn't show that they're right.", "quantities": [{"quantity": "its shift, in eV", "methods_and_checks": ["XPS binding energies by ΔSCF in VASP 6.6.1, with plane waves to 420 eV and PAW potentials, in the screened hybrid HSE06, the meta-GGA r²SCAN and the GGA PBEsol, each self-consistent. A binding energy is the total energy with one core electron taken from one atom, less the ground state's, with the atoms held. The valence electrons relax about the hole. The hole is spherical and has no spin, and the other core electrons are frozen, so there are no multiplets, spin–orbit splittings, satellites or widths. The structures were relaxed beforehand in our DFT code's HSE06. The runs have the one k-point (¼, ¼, ¼). The electron leaves the cell, and the hole's periodic images are removed by this study's own solution of Komsa and Pasquarello's model, with the layers' calculated optical permittivities. That leaves a lone hole at its nearest interface, with the thick layer on each side going on for ever, and with any layer of under 8.5 Å between them as it is. No layer has free carriers. Each binding energy is calculated as a difference from the same line in a gas. A shift uses no measured value. The valence edge of GaAs is its bulk's, at the layer's middle in the clean stack, in each functional's own bands, and a crystal's includes spin–orbit coupling. Its distance from this cell's last filled level is our DFT code's, with r²SCAN's for PBEsol. A measurement from the Fermi level is higher by that level's height over the edge. Against measurements, this study's HSE06 values (r²SCAN's at metals) were off on average by 0.32 eV (28.4%) in 55 shifts of atoms at interfaces or defects (with the right sign in 50 of the 51 of 0.3 eV or more), 0.33 eV (12.1%) in 16 shifts between layers (with the right sign in 16 of the 16 of 0.3 eV or more) and 0.42 eV (42% of a typical shift of 1 eV) in 38 lines counted from another element's or from a metal's Fermi level. Our marks are 25% with nine right signs in ten for each of the first two groups, and 0.5 eV for the third. By those, the first misses. Without GeO₂'s values, whose miss led us to change Ge's PAW file, the first group was 0.29 eV (26.6%) off, and the first misses. 49 more measured values have no calculated one. A measured peak's assignment to a bonding is itself often inferred, and some were measured on another shell, as Ga's and Ge's 3d. Of the shifts in the first two groups, Ga's 6 were 0.39 eV (55%) off, too small. As a test of the frozen core, HSE06's shifts between gas molecules were set against all-electron ΔSCF in PySCF: Ga 2p was, on average over 2 shifts, 0.08 eV (5%) too large. Each value is one atom's, in one small model, and atoms of one bonding differ by a few tenths of an eV in a glass. The core is frozen but for the hole."], "members": [{"member": "Ga103 in a stack of Al₂O₃ on Ga-terminated GaAs(001), 0.8 Å into the GaAs from interface 1", "HSE06": -0.1, "r²SCAN": -0.08, "PBEsol": -0.11}, {"member": "Ga84 in a stack of HfO₂ on Ga-terminated GaAs(001), 0.6 Å into the GaAs from interface 1", "HSE06": -0.25, "r²SCAN": -0.22, "PBEsol": -0.24}], "agreement": {"margin": 0.1, "all methods": {"on_each_member's_sign": {"agree": 1, "disagree": 0, "too_close_to_tell": 1}, "on_each_pair's_order": {"agree": 1, "disagree": 0}}, "r²SCAN against HSE06": {"on_each_member's_sign": {"agree": 1, "disagree": 0, "too_close_to_tell": 1}, "on_each_pair's_order": {"agree": 1, "disagree": 0}, "mean_difference": 0.025, "mean_absolute_difference_as_percent_of_the_mean_size": 14.3, "mean_absolute_difference_in_changes_between_members_as_percent_of_their_mean_size": 6.7}, "PBEsol against HSE06": {"on_each_member's_sign": {"agree": 1, "disagree": 0, "too_close_to_tell": 1}, "on_each_pair's_order": {"agree": 1, "disagree": 0}, "mean_difference": 0.0, "mean_absolute_difference_as_percent_of_the_mean_size": 5.7, "mean_absolute_difference_in_changes_between_members_as_percent_of_their_mean_size": 13.3}}}]}